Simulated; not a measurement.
{"material": "P4₂/mnm SnO₂(110) on C2/m In₂Si₂O₇(010)", "family": "junctions of semiconductors and insulators", "design": {"substrate": "In2Si2O7", "film": "SnO2", "fit": 1}, "method": "One abrupt interface between two stoichiometric slabs in vacuum, at 0 K, with the film strained to the substrate. Indices are on the axes of each space group's standard setting. Each crystal was relaxed beforehand in r²SCAN+rVV10 in VASP. The learned potential PET-MAD ranked its faces and endings, and with D3 chose the arrangement, and but for magnetic metals and some other magnets set the film's thinning and inner displacements and each slab's far face, which DFT holds as they are. r²SCAN+rVV10 in our DFT code (PAW, 480 eV, dipole correction) relaxed up to 6 Å on each side of the interface, and the same atoms of each slab alone, for up to three pairs of endings. The values are those of the pair with the highest work of separation less the cost of its two cuts, which is the potential's less what the bare slabs gain in DFT. Band edges are those of the unstrained bulk crystals in HSE06, plus any spin–orbit shift from r²SCAN in VASP, lined up by the atoms' potentials in each slab's middle, and followed to the interface along any field there.", "check_against_measurements": {"summary": "The valence offsets were compared with published measurements on 103 pairs, whatever face was measured, and the conduction offsets on 40, many of them derived from measured gaps. They were 0.91 and 0.93 eV off (root mean square). Half of the valence offsets were within 0.38 eV, but 19 missed by over 1 eV, and the worst by 3.9 eV. Sorted afterwards, those with a face that is said to be made neutral by a partly filled plane, or with a warning of a field, did no better than predicting no change, and those with a gap of over 6 eV were about 1.2 eV off. The work and the dipole are unchecked. About a fifth of the library was added after this comparison: most of its magnets, ordered alloys and semimetals, every crystal of over 24 atoms, and those with Pr, Nd or a noble gas.", "properties": {"valence offset": {"bar": "missed, with a mean error in a change of 0.92 eV, against a bar of 0.35 and 1.76 for predicting no change", "least_change_taken_as_resolved": "0.95 eV"}, "conduction offset": {"bar": "missed, with a mean error in a change of 0.70 eV, against a bar of 0.35 and 1.42 for predicting no change", "least_change_taken_as_resolved": "0.95 eV"}}}, "warnings": ["Nothing tests how far the two crystals would react in time, or whether this interface could be grown. Other faces, endings or oxygen contents can give very different values."], "caution": "Some of these results are doubtful; see the notes after them.", "substrate": {"formula": "In2Si2O7", "space_group": "C2/m", "lattice_lengths_A": [6.643, 8.621, 4.704], "face": "(010)", "cells_in_the_ending": 1, "outer_planes_before_relaxing": "In, O₂ at 0.3 Å, Si₂O₃ at 1.7 Å", "on_the_relaxed_bare_face": "each element's outermost atom lies at a depth of 0.0 Å for O, 0.1 Å for In and 1.4 Å for Si", "hse06_gap_eV": 4.78, "r2scan_rvv10_gap_without_spin_orbit_coupling_eV": 3.6, "spin_orbit_coupling_included": true, "bare_ionisation_energy_eV": 7.86, "bare_electron_affinity_eV": 3.08}, "film": {"formula": "SnO2", "space_group": "P4_2/mnm", "lattice_lengths_A": [4.752, 4.752, 3.205], "face": "(110)", "cells_in_the_ending": 1, "outer_planes_before_relaxing": "O, Sn₂O₂ at 1.3 Å, O at 2.6 Å", "on_the_relaxed_bare_face": "each element's outermost atom lies at a depth of 0.0 Å for O and 1.2 Å for Sn", "note": "The lattice lengths are the unstrained crystal's, and the bare levels the strained film's.", "hse06_gap_eV": 2.85, "r2scan_rvv10_gap_without_spin_orbit_coupling_eV": 1.75, "spin_orbit_coupling_included": true, "bare_ionisation_energy_eV": 9.29, "bare_electron_affinity_eV": 6.44}, "fit": "3 cells of SnO₂(110) on 2 of In₂Si₂O₇(010), with [1-1-1] along [101], in 61.0 Å² and 218 atoms; the film is strained by −1.8% and −3.9% in the plane and +1.0% along its normal", "values": {"valence_offset_eV": -2.16, "conduction_offset_eV": -4.08, "work_of_separation_J_per_m2": 0.88, "shortest_distance_across_A": 2.14, "interface_dipole_eV": -0.73, "alignment": "staggered (type II), with the lower conduction edge in SnO₂ and the higher valence edge in In₂Si₂O₇"}, "standard_errors": {"valence_offset_eV": 0.2, "conduction_offset_eV": 0.2, "interface_dipole_eV": 0.2}, "definitions": {"valence_offset_eV": "The film's valence edge less the substrate's.", "conduction_offset_eV": "The film's conduction edge less the substrate's.", "work_of_separation_J_per_m2": "The energy to part the interface into two relaxed slabs, with the film still strained.", "shortest_distance_across_A": "The shortest distance between an atom of the substrate and one of the film.", "interface_dipole_eV": "How far joining raises the film's levels against the substrate's, from where a common vacuum level puts them.", "standard_errors": "Rough allowances for tied endings, a field in a slab, charge in r²SCAN's bands or a semimetal's gap on the k-mesh. They aren't statistical, and leave out the method's own error."}, "search": ["the learned potential PET-MAD, with D3's dispersion, relaxed 32 placings, and has a work of separation of 0.98 J/m² for this one", "In₂Si₂O₇ ends, before relaxing and in one cell of its face, in In, O₂ at 0.3 Å, Si₂O₃ at 1.7 Å", "SnO₂ ends, before relaxing and in one cell of its face, in O, Sn₂O₂ at 1.3 Å, O at 2.6 Å"], "other_endings": [], "bonding": "shortest distance across 2.14 Å (O–In, the film's atom first); contacts within 1.17 times their covalent radii and 0.7 Å of both atoms' shortest: O–In 3.3 per nm² at 2.14–2.15 Å", "structure": {"cell_A": [[3.236, 6.479, 0.0], [-6.173, 6.479, 0.0], [0.0, 0.0, 56.0]], "symbols": "In O O Si Si O O O O O In In O O Si Si O O O O O In In O O Si Si O O O O O In In O O Si Si O O O O O In In O O Si Si O O O O O In In O O Si Si O O O O O In In O O Si Si O O O O O In In O O Si Si O O O O O In In O O Si Si O O O O O In In O O Si Si O O O O O In O Sn Sn O O O O Sn Sn O O O O Sn Sn O O O O Sn Sn O O O O Sn Sn O O O O Sn Sn O O O O Sn Sn O O O O Sn Sn O O O O Sn Sn O O O O Sn Sn O O O O Sn Sn O O O O Sn Sn O O O O Sn Sn O O O O Sn Sn O O O O Sn Sn O O O O Sn Sn O O O O Sn Sn O O O O Sn Sn O O O", "substrate_atoms": 110, "positions_from_the_learned_potential_A": [[-0.74, 3.24, 7.17], [0.71, 1.8, 7.06], [-3.65, 11.16, 7.05], [1.68, 5.08, 8.41], [-4.62, 7.88, 8.41], [-3.82, 6.48, 8.16], [0.44, 4.04, 8.68], [-3.38, 8.92, 8.68], [-3.57, 11.54, 9.76], [0.63, 1.42, 9.76], [-0.74, 3.24, 10.26], [-1.47, 6.48, 11.17], [-0.07, 4.77, 11.53], [-2.87, 8.19, 11.53], [-3.81, 8.29, 12.86], [0.87, 4.67, 12.86], [1.62, 3.24, 12.86], [-5.0, 7.19, 12.86], [2.07, 5.77, 12.86], [-2.89, 8.19, 14.2], [-0.05, 4.76, 14.2], [-1.47, 6.48, 14.52], [-0.73, 3.24, 15.51], [0.68, 1.52, 15.82], [-3.62, 11.43, 15.82], [1.63, 5.05, 17.17], [-4.57, 7.91, 17.17], [-3.82, 6.48, 17.17], [0.43, 3.95, 17.17], [-3.37, 9.01, 17.17], [-3.62, 11.43, 18.51], [0.68, 1.52, 18.51], [-0.73, 3.24, 18.83], [-1.47, 6.48, 19.82], [-0.05, 4.76, 20.13], [-2.89, 8.19, 20.13], [-3.81, 8.29, 21.48], [0.87, 4.67, 21.48], [1.62, 3.24, 21.48], [-5.0, 7.19, 21.48], [2.07, 5.77, 21.48], [-2.86, 8.2, 22.79], [-0.07, 4.76, 22.79], [-1.48, 6.48, 23.18], [-2.17, 9.73, 24.11], [0.66, 1.46, 24.5], [-3.58, 11.49, 24.51], [1.67, 5.08, 25.88], [-4.6, 7.87, 25.86], [0.88, 6.49, 25.96], [0.44, 4.02, 25.69], [-3.38, 8.95, 25.66], [-3.66, 11.28, 27.23], [0.72, 1.67, 27.19], [-2.26, 9.68, 27.26], [-2.21, 9.72, 7.17], [-0.76, 8.28, 7.06], [-2.18, 4.68, 7.05], [-3.03, 5.08, 8.41], [0.09, 7.88, 8.41], [0.88, 6.48, 8.16], [-1.02, 10.52, 8.68], [-1.92, 2.44, 8.68], [-2.1, 5.06, 9.76], [-0.84, 7.9, 9.76], [-2.2, 9.72, 10.26], [3.23, 6.48, 11.17], [-1.54, 11.24, 11.53], [-1.4, 1.71, 11.53], [0.89, 8.29, 12.86], [-3.83, 4.67, 12.86], [-3.09, 3.24, 12.86], [-0.3, 7.19, 12.86], [-2.64, 5.77, 12.86], [-1.42, 1.72, 14.2], [-1.52, 11.24, 14.2], [-0.0, 0.0, 14.52], [-2.2, 9.72, 15.51], [-0.78, 8.0, 15.82], [-2.15, 4.96, 15.82], [-3.08, 5.05, 17.17], [0.14, 7.91, 17.17], [0.88, 6.48, 17.17], [-1.03, 10.43, 17.17], [-1.9, 2.53, 17.17], [-2.15, 4.96, 18.51], [-0.78, 8.0, 18.51], [-2.2, 9.72, 18.83], [-0.0, 0.0, 19.82], [-1.52, 11.24, 20.13], [-1.42, 1.72, 20.13], [0.89, 8.29, 21.48], [-3.83, 4.67, 21.48], [-3.09, 3.24, 21.48], [-0.3, 7.19, 21.48], [-2.64, 5.77, 21.48], [-1.4, 1.72, 22.8], [-1.53, 11.24, 22.8], [3.23, 6.48, 23.17], [-0.74, 3.24, 24.12], [-0.78, 7.98, 24.47], [-2.13, 4.99, 24.52], [-3.01, 5.06, 25.92], [0.08, 7.89, 25.88], [-3.78, 6.49, 26.0], [-1.03, 10.5, 25.76], [-1.92, 2.48, 25.74], [-2.11, 4.81, 27.25], [-0.86, 8.12, 27.17], [-0.69, 3.24, 27.27], [-3.11, 6.38, 48.95], [0.07, 9.45, 47.45], [-4.68, 6.19, 47.77], [-1.5, 8.2, 47.44], [-1.48, 10.6, 48.0], [-3.11, 6.0, 46.31], [0.07, 9.55, 45.46], [0.02, 6.18, 44.25], [-1.5, 9.45, 44.13], [-4.69, 4.94, 44.1], [-1.54, 7.47, 44.28], [0.07, 9.43, 42.86], [0.02, 6.19, 42.13], [0.07, 9.43, 40.8], [-1.55, 6.19, 40.8], [-1.51, 8.17, 40.79], [-1.49, 10.69, 40.79], [0.02, 6.19, 39.46], [0.07, 9.43, 38.73], [0.02, 6.19, 37.4], [-1.5, 9.43, 37.4], [-4.69, 4.93, 37.4], [-1.54, 7.45, 37.4], [0.07, 9.43, 36.07], [0.02, 6.19, 35.34], [0.07, 9.43, 34.04], [-1.55, 6.2, 34.05], [-1.52, 8.18, 34.06], [-1.5, 10.7, 33.91], [0.04, 6.29, 32.71], [0.06, 9.26, 32.0], [0.03, 6.19, 30.72], [-1.46, 9.39, 30.59], [-4.72, 4.96, 30.61], [-1.54, 7.36, 30.28], [0.09, 9.61, 29.39], [3.16, 6.38, 48.95], [-3.06, 9.45, 47.45], [1.59, 6.19, 47.77], [-4.64, 8.2, 47.44], [1.55, 4.12, 48.0], [-3.01, 12.48, 46.31], [-3.07, 9.55, 45.46], [-3.12, 6.18, 44.25], [-4.63, 9.45, 44.13], [1.58, 4.94, 44.1], [-4.68, 7.47, 44.28], [-3.07, 9.43, 42.86], [-3.12, 6.19, 42.13], [-3.07, 9.43, 40.8], [-4.68, 6.19, 40.8], [-4.64, 8.17, 40.79], [1.54, 4.21, 40.79], [-3.12, 6.19, 39.46], [-3.07, 9.43, 38.73], [-3.12, 6.19, 37.4], [-4.63, 9.43, 37.4], [1.58, 4.93, 37.4], [-4.68, 7.45, 37.4], [-3.07, 9.43, 36.07], [-3.12, 6.19, 35.34], [-3.07, 9.43, 33.98], [-4.69, 6.2, 34.06], [-4.64, 8.18, 34.06], [1.55, 4.23, 33.91], [-3.13, 6.29, 32.71], [-3.09, 9.31, 31.88], [-3.12, 6.18, 30.71], [-4.62, 9.41, 30.4], [1.6, 4.95, 30.59], [-4.66, 7.39, 30.22], [-2.97, 9.44, 29.26], [0.03, 6.38, 48.95], [-0.03, 2.97, 47.45], [-1.54, 6.19, 47.77], [-1.6, 1.72, 47.44], [-1.58, 4.12, 48.0], [0.02, 6.0, 46.31], [-0.03, 3.07, 45.46], [-3.02, 12.66, 44.25], [-1.6, 2.97, 44.13], [-1.56, 4.94, 44.1], [1.6, 7.47, 44.28], [-0.03, 2.95, 42.86], [-3.02, 12.67, 42.13], [-0.03, 2.95, 40.8], [1.59, 6.19, 40.8], [-1.61, 1.69, 40.79], [-1.59, 4.21, 40.79], [-3.02, 12.67, 39.46], [-0.03, 2.95, 38.73], [-3.02, 12.67, 37.4], [-1.6, 2.95, 37.4], [-1.56, 4.93, 37.4], [1.59, 7.45, 37.4], [-0.03, 2.95, 36.07], [-3.02, 12.67, 35.34], [-0.02, 2.95, 33.98], [1.59, 6.21, 34.06], [-1.59, 1.7, 34.06], [-1.58, 4.22, 33.9], [-3.02, 12.75, 32.7], [0.01, 2.78, 31.88], [-3.02, 12.7, 30.7], [-1.62, 2.95, 30.62], [-1.55, 4.96, 30.82], [1.6, 7.4, 30.24], [-0.11, 3.24, 29.31]], "relaxed_positions_A": [[-0.74, 3.24, 7.17], [0.71, 1.8, 7.06], [-3.65, 11.16, 7.05], [1.68, 5.08, 8.41], [-4.62, 7.88, 8.41], [-3.82, 6.48, 8.16], [0.44, 4.04, 8.68], [-3.38, 8.92, 8.68], [-3.57, 11.54, 9.76], [0.63, 1.42, 9.76], [-0.74, 3.24, 10.26], [-1.47, 6.48, 11.17], [-0.07, 4.77, 11.53], [-2.87, 8.19, 11.53], [-3.81, 8.29, 12.86], [0.87, 4.67, 12.86], [1.62, 3.24, 12.86], [-5.0, 7.19, 12.86], [2.07, 5.77, 12.86], [-2.89, 8.19, 14.2], [-0.05, 4.76, 14.2], [-1.47, 6.48, 14.52], [-0.73, 3.24, 15.51], [0.68, 1.52, 15.82], [-3.62, 11.43, 15.82], [1.63, 5.05, 17.17], [-4.57, 7.91, 17.17], [-3.82, 6.48, 17.17], [0.43, 3.95, 17.17], [-3.37, 9.01, 17.17], [-3.62, 11.43, 18.51], [0.68, 1.52, 18.51], [-0.73, 3.24, 18.83], [-1.47, 6.48, 19.82], [-0.05, 4.76, 20.13], [-2.89, 8.19, 20.13], [-3.81, 8.29, 21.48], [0.87, 4.67, 21.48], [1.62, 3.24, 21.48], [-5.0, 7.19, 21.48], [2.07, 5.77, 21.48], [-2.87, 8.2, 22.81], [-0.06, 4.77, 22.81], [-1.47, 6.48, 23.16], [-2.17, 9.73, 24.09], [0.64, 1.46, 24.52], [-3.57, 11.53, 24.55], [1.67, 5.1, 25.89], [-4.6, 7.88, 25.87], [0.87, 6.5, 26.04], [0.45, 4.04, 25.68], [-3.39, 8.97, 25.64], [-3.68, 11.28, 27.28], [0.75, 1.7, 27.23], [-2.27, 9.69, 27.22], [-2.21, 9.72, 7.17], [-0.76, 8.28, 7.06], [-2.18, 4.68, 7.05], [-3.03, 5.08, 8.41], [0.09, 7.88, 8.41], [0.88, 6.48, 8.16], [-1.02, 10.52, 8.68], [-1.92, 2.44, 8.68], [-2.1, 5.06, 9.76], [-0.84, 7.9, 9.76], [-2.2, 9.72, 10.26], [3.23, 6.48, 11.17], [-1.54, 11.24, 11.53], [-1.4, 1.71, 11.53], [0.89, 8.29, 12.86], [-3.83, 4.67, 12.86], [-3.09, 3.24, 12.86], [-0.3, 7.19, 12.86], [-2.64, 5.77, 12.86], [-1.42, 1.72, 14.2], [-1.52, 11.24, 14.2], [0.0, 0.0, 14.52], [-2.2, 9.72, 15.51], [-0.78, 8.0, 15.82], [-2.15, 4.96, 15.82], [-3.08, 5.05, 17.17], [0.14, 7.91, 17.17], [0.88, 6.48, 17.17], [-1.03, 10.43, 17.17], [-1.9, 2.53, 17.17], [-2.15, 4.96, 18.51], [-0.78, 8.0, 18.51], [-2.2, 9.72, 18.83], [0.0, 0.0, 19.82], [-1.52, 11.24, 20.13], [-1.42, 1.72, 20.13], [0.89, 8.29, 21.48], [-3.83, 4.67, 21.48], [-3.09, 3.24, 21.48], [-0.3, 7.19, 21.48], [-2.64, 5.77, 21.48], [-1.41, 1.72, 22.81], [-1.52, 11.25, 22.81], [3.23, 6.48, 23.15], [-0.74, 3.24, 24.1], [-0.79, 7.97, 24.49], [-2.12, 5.01, 24.54], [-3.0, 5.08, 25.92], [0.07, 7.9, 25.89], [-3.78, 6.5, 26.04], [-1.02, 10.51, 25.75], [-1.92, 2.49, 25.74], [-2.11, 4.83, 27.27], [-0.86, 8.14, 27.19], [-0.69, 3.25, 27.23], [-3.11, 6.37, 48.9], [0.08, 9.44, 47.4], [-4.67, 6.17, 47.73], [-1.5, 8.19, 47.39], [-1.48, 10.59, 47.96], [-3.11, 5.99, 46.26], [0.07, 9.54, 45.42], [0.02, 6.17, 44.21], [-1.49, 9.43, 44.09], [-4.69, 4.93, 44.05], [-1.54, 7.46, 44.24], [0.07, 9.42, 42.81], [0.02, 6.18, 42.08], [0.07, 9.42, 40.75], [-1.54, 6.18, 40.75], [-1.5, 8.16, 40.75], [-1.49, 10.68, 40.75], [0.02, 6.18, 39.42], [0.07, 9.42, 38.69], [0.02, 6.18, 37.36], [-1.49, 9.42, 37.36], [-4.69, 4.92, 37.36], [-1.54, 7.44, 37.36], [0.07, 9.42, 36.02], [0.02, 6.18, 35.3], [0.07, 9.41, 33.98], [-1.55, 6.19, 33.98], [-1.52, 8.16, 34.05], [-1.49, 10.69, 33.89], [0.05, 6.29, 32.66], [0.06, 9.23, 31.97], [0.04, 6.15, 30.66], [-1.46, 9.36, 30.55], [-4.72, 4.93, 30.63], [-1.52, 7.33, 30.25], [0.09, 9.64, 29.37], [3.17, 6.37, 48.9], [-3.06, 9.44, 47.4], [1.6, 6.17, 47.73], [-4.64, 8.19, 47.39], [1.56, 4.11, 47.96], [-3.01, 12.47, 46.26], [-3.06, 9.54, 45.42], [-3.11, 6.17, 44.21], [-4.63, 9.43, 44.09], [1.58, 4.93, 44.05], [-4.67, 7.46, 44.24], [-3.06, 9.42, 42.81], [-3.11, 6.18, 42.08], [-3.06, 9.42, 40.75], [-4.68, 6.18, 40.75], [-4.64, 8.16, 40.75], [1.55, 4.2, 40.75], [-3.11, 6.18, 39.42], [-3.06, 9.42, 38.69], [-3.11, 6.18, 37.36], [-4.63, 9.42, 37.36], [1.58, 4.92, 37.36], [-4.67, 7.44, 37.36], [-3.06, 9.42, 36.02], [-3.11, 6.18, 35.3], [-3.07, 9.42, 33.92], [-4.68, 6.19, 33.99], [-4.64, 8.17, 34.05], [1.55, 4.22, 33.89], [-3.13, 6.29, 32.64], [-3.08, 9.28, 31.85], [-3.11, 6.13, 30.62], [-4.62, 9.4, 30.34], [1.61, 4.92, 30.61], [-4.66, 7.37, 30.21], [-2.96, 9.43, 29.24], [0.03, 6.37, 48.9], [-0.02, 2.96, 47.4], [-1.54, 6.17, 47.73], [-1.6, 1.71, 47.39], [-1.58, 4.11, 47.96], [0.03, 5.99, 46.26], [-0.03, 3.06, 45.42], [-3.01, 12.65, 44.21], [-1.59, 2.95, 44.09], [-1.55, 4.93, 44.05], [1.6, 7.46, 44.24], [-0.03, 2.94, 42.81], [-3.01, 12.66, 42.08], [-0.03, 2.94, 40.75], [1.59, 6.18, 40.75], [-1.6, 1.68, 40.75], [-1.59, 4.2, 40.75], [-3.01, 12.66, 39.42], [-0.03, 2.94, 38.69], [-3.01, 12.66, 37.36], [-1.59, 2.94, 37.36], [-1.55, 4.92, 37.36], [1.6, 7.44, 37.36], [-0.03, 2.94, 36.02], [-3.01, 12.66, 35.3], [-0.02, 2.94, 33.92], [1.6, 6.2, 34.01], [-1.59, 1.69, 34.05], [-1.58, 4.21, 33.89], [-3.02, 12.75, 32.65], [0.02, 2.75, 31.85], [-3.01, 12.68, 30.64], [-1.62, 2.94, 30.58], [-1.54, 4.93, 30.86], [1.6, 7.39, 30.23], [-0.12, 3.28, 29.29]], "largest_force_eV_per_A": 0.024}, "notes_on_the_results": {"warnings": ["In the slab of SnO₂, the elements' potentials have shifted from the bulk's by amounts that differ by 0.26 eV, and their mean places its edges.", "In r²SCAN's narrower gaps the two crystals' bands overlap, so charge that passes between them may make the offsets too small."]}, "run_times": ["structure search with the learned potential PET-MAD and D3 (218 atoms): 501 s on 16 vCPUs (Intel Xeon).", "r²SCAN+rVV10 potentials and edges of a bulk crystal in our DFT code, 2 runs (6 to 11 atoms): 6 to 7 s each on 16 vCPUs (AMD EPYC, Intel Xeon).", "HSE06 band edges of a bulk crystal in our DFT code, 2 runs (6 to 11 atoms): 5 to 8 s each on 16 vCPUs (AMD EPYC).", "r²SCAN+rVV10 relaxation of a slab in our DFT code, 3 runs (108 to 218 atoms): 102 to 707 s each on 16 vCPUs (AMD EPYC).", "r²SCAN+rVV10 single point of a slab in our DFT code (218 atoms): 284 s on 60 vCPUs (Intel Xeon).", "r²SCAN+rVV10 single point of a slab in our DFT code, 2 runs (108 to 110 atoms): 90 to 177 s each on 16 vCPUs (AMD EPYC)."]}